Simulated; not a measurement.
{"subject": "Diffusion of S in place of Si, with one Si vacancy, along the coincidence interface of tetragonal MoSi2(110) with TiN(001)", "series": ["Vacancies, alone or with a guest, diffusing along the coincidence interface of tetragonal MoSi2(110) with TiN(001), in which the moving element changes", "Diffusion of S in place of Si, with one Si vacancy, along interfaces of MoSi2 (C11b), in which the liner or cap changes"], "method": "Plane-wave PAW r²SCAN, at a cutoff of 510 eV, with no spin–orbit coupling, zero-point energy, tunnelling or entropy. The periodic cell has 204 sites and one defect, 9.0 Å from its images. Its size is fixed, as are the atoms at its second interface, 13.7 Å away through the MoSi2 and 9.2 Å on the other side. The perfect crystal's cell has 81 sites, and meshes that are about as dense. The perfect crystal's lowest form was also relaxed in r²SCAN in a cell of 432 sites. That changes its lowest energy by -0.21 eV in r²SCAN, -0.15 eV in PBEsol and -0.17 eV in RPBE, and the segregation energies count from there. The perfect crystal's barriers are still the smaller cell's. A learned potential proposed the defect's forms and the hops between them, some of several atoms at once, from 4.5 Å into the MoSi2, where heights are negative, to 1.0 Å beyond the interface. The guest wasn't tried on the sites of the TiN or inside that, where it may lie lower. An optimiser of ours then relaxed on r²SCAN's forces the forms that might be lowest, and the forms and saddles of the lowest routes, aiming at 0.03 eV/Å, on 4 k-points and with a Gaussian smearing of 0.25 eV. Those runs had no spin. It passed by those of the host's hops that the potential, corrected by the case's DFT results, put about 0.3 eV or more under their route's top. Hops in which atoms pass from site to site in a ring round the cell, or that take an antisite about half its width from the rest of the defect, were left out. Each relaxed hop was traced from end to end, in steps that move no atom by more than about 1 Å, so a short one may have no points but its ends and its top. No frequencies were calculated. Each energy is a single point on 22 k-points, with a search for lower electronic states, extrapolated from a smearing of 0.15 eV. There the program solves a few k-points and interpolates to the rest, and the search's trials take a coarser mesh. The other methods are such single points on r²SCAN's deciding structures, on 22 k-points, scaled to their own volume of MoSi2: PBEsol (480 eV, lengths × 0.9978) and RPBE (480 eV, lengths × 1.0101). Lengths, charges and moments are r²SCAN's. A route is a chain of hops that carries S on without end, at least partly along the named direction, and its migration barrier is its highest point over that defect's lowest form. A guest and its vacancy or extra atom travel together, within about half the cell's width, so routes on which they part are left out. Of the host's atoms only Si was sent from site to site, so forms and routes with antisites weren't sought, though any that turned up count. They could raise or lower the barrier. Each migration barrier counts from the lowest state in its own cell, so where the interface binds the mover it can have a higher one than the crystal and still carry more.", "known_errors": "In random cases without a gap, a second search, twice as hard and on another potential, changed the easiest direction's value by 0.03 eV on average (2% of the mean value), and by over 0.1 eV in 4 of 32, and the other direction's by 0.02 eV on average (1% of the mean value), and by over 0.1 eV in 3 of 32. In tests, mostly of metals' grain boundaries, a new search in a cell of about twice the area changed the easiest direction's value by 0.15 eV on average (8% of the mean value), and by over 0.1 eV in 7 of 12, and the other direction's by 0.13 eV on average (6% of the mean value), and by over 0.1 eV in 3 of 11. One ordered boundary or interface at 0 K isn't a real one, which is more disordered and has many routes. In MoSi2 and WSi2 a defect's energy can converge slowly with the cell's size. So a weak binding's sign may differ at a lower coverage. ", "lab_check": "This sort missed its lab check, of activation energies along wires' interfaces. Differences between liners or caps were off by 0.39 eV, or 128% of their measured size. Real liners and caps are often amorphous, and ours are crystals.", "clean_interface": {"method": "r²SCAN", "surface_cells_of_wire_and_partner": [6, 12], "angle_between_their_shortest_lattice_vectors_deg": 1.7, "wire_strain_percent": 0, "partner_principal_strains_percent": [2.7, -3.8], "wire_thickness_A": 13.7, "partner_thickness_A": 9.2, "wire_atoms_in_a_full_layer": 18, "wire_atoms_added_at_the_interface": 0, "wires_outer_layers": [{"atoms": 18, "spacing_from_the_partners_first_layer_A": 2.57}], "pairs_across_the_interface": {"Mo-N": {"shortest_A": 2.45, "within_2.7_A": {"pairs_per_nm2": 3.8, "mean_A": 2.54}}, "Mo-Ti": {"shortest_A": 2.78, "within_3.77_A": {"pairs_per_nm2": 16.9, "mean_A": 3.21}}, "Si-N": {"shortest_A": 2.71}, "Si-Ti": {"shortest_A": 2.65, "within_3.25_A": {"pairs_per_nm2": 18.8, "mean_A": 2.9}}}, "work_of_separation_J_m2": 1.18, "work_of_parting_one_layer_within_the_wire_J_m2": 3.23, "found_by": "learned potentials' searches over translations and the number of the wire's formula units, with the lowest forms relaxed in r²SCAN. The orientation and termination were chosen, and the interface was kept sharp."}, "in_the_perfect_crystal": [{"defect": "S in place of Si, with one Si vacancy", "searched": {"PET-MAD": {"starts": 42, "forms": 12, "paths": 19}, "r²SCAN": {"forms": 3, "paths": 2, "further_tops_looked_at": 1}}, "forms": [{"form": "A", "S": {"neighbours_A": {"Mo": [2.46, 2.46, 2.47, 2.47]}, "next_atom_beyond_those_A": 2.86, "Voronoi_volume_A3": 15.5, "from_the_nearest_Si_site_A": 0.34, "Bader_charge_e": -0.9}, "emptiest_Si_site_before_it_was_emptied": {"neighbours_A": {"Si": [2.58, 2.63, 2.63, 2.63, 2.63, 3.2, 3.2, 3.2, 3.2], "Mo": [2.6, 2.6, 2.6, 2.6, 2.62]}, "next_atom_beyond_those_A": 4.11, "Voronoi_volume_A3": 13.4}, "nearest_atom_to_that_site_now_A": 2.23, "S_to_that_A": 2.23, "over_the_lowest_form_eV": {"r²SCAN": 0.0}}, {"form": "B", "S": {"neighbours_A": {"Mo": [2.45, 2.56, 2.56, 2.63, 2.71], "Si": [2.66, 2.67, 2.67, 2.82, 3.07, 3.07]}, "next_atom_beyond_those_A": 3.33, "Voronoi_volume_A3": 15.0, "from_the_nearest_Si_site_A": 0.15, "Bader_charge_e": -0.87}, "emptiest_Si_site_before_it_was_emptied": {"neighbours_A": {"Si": [2.58, 2.63, 2.63, 2.63, 2.63, 3.2, 3.2, 3.2, 3.2], "Mo": [2.6, 2.6, 2.6, 2.6, 2.62]}, "next_atom_beyond_those_A": 4.11, "Voronoi_volume_A3": 13.4}, "nearest_atom_to_that_site_now_A": 2.43, "S_to_that_A": 2.5, "over_the_lowest_form_eV": {"r²SCAN": 0.4}}, {"form": "C", "S": {"neighbours_A": {"Mo": [2.51, 2.51, 2.55, 2.55, 2.68], "Si": [2.6, 2.69, 2.69, 2.76, 2.76]}, "next_atom_beyond_those_A": 3.22, "Voronoi_volume_A3": 13.7, "from_the_nearest_Si_site_A": 0.09, "Bader_charge_e": -0.92}, "emptiest_Si_site_before_it_was_emptied": {"neighbours_A": {"Si": [2.58, 2.63, 2.63, 2.63, 2.63, 3.2, 3.2, 3.2, 3.2], "Mo": [2.6, 2.6, 2.6, 2.6, 2.62]}, "next_atom_beyond_those_A": 4.11, "Voronoi_volume_A3": 13.4}, "nearest_atom_to_that_site_now_A": 2.45, "S_to_that_A": 3.15, "over_the_lowest_form_eV": {"r²SCAN": 0.49}}], "main_hops": [{"hop": 1, "between_forms": ["B", "B"], "atoms_that_move_A": [["S", 2.37]], "S_at_the_top": {"neighbours_A": {"Mo": [2.32, 2.37, 2.62], "Si": [2.38, 2.49]}, "next_atom_beyond_those_A": 2.94, "Voronoi_volume_A3": 16.4, "Bader_charge_e": -0.92}, "top_over_its_two_ends_eV": {"r²SCAN": [0.71, 0.71]}, "top_over_the_lowest_form_eV": {"r²SCAN": 1.1}}, {"hop": 2, "between_forms": ["B", "C"], "atoms_that_move_A": [["Si", 2.46]], "Si_at_the_top": {"neighbours_A": {"Si": [2.36, 2.39], "Mo": [2.38, 2.39]}, "next_atom_beyond_those_A": 2.88, "Voronoi_volume_A3": 16.5, "Bader_charge_e": 0.03}, "top_over_its_two_ends_eV": {"r²SCAN": [0.75, 0.66]}, "top_over_the_lowest_form_eV": {"r²SCAN": 1.15}}], "lowest_route_in_any_direction": {"hops_in_a_repeat": 10, "repeat_A": 4.53, "highest_hop": 2, "migration_barrier_eV": {"r²SCAN": 1.15, "PBEsol": 1.12, "RPBE": 1.05}}}], "at_the_interface": [{"defect": "S in place of Si, with one Si vacancy", "searched": {"PET-MAD": {"starts": 256, "forms": 234, "paths": 268}, "r²SCAN": {"forms": 29, "paths": 16, "further_tops_looked_at": 21}}, "forms": [{"form": "A", "S": {"height_A": -1.1, "neighbours_A": {"Mo": [2.35, 2.39, 2.49], "Ti": [2.39, 2.61], "N": [2.71]}, "next_atom_beyond_those_A": 3.09, "Voronoi_volume_A3": 15.9, "from_the_nearest_Si_site_A": 0.95, "Bader_charge_e": -1.06}, "emptiest_Si_site_before_it_was_emptied": {"height_A": -1.41, "neighbours_A": {"Mo": [2.51, 2.53, 2.57, 2.6], "Si": [2.52, 2.55, 2.57, 2.73], "Ti": [2.65]}, "next_atom_beyond_those_A": 3.08, "Voronoi_volume_A3": 13.7}, "nearest_atom_to_that_site_now_A": 1.7, "S_to_that_A": 1.7, "over_the_lowest_form_eV": {"r²SCAN": 0.0}}, {"form": "B", "S": {"height_A": -1.0, "neighbours_A": {"Ti": [2.44], "Mo": [2.55, 2.63, 2.66, 3.02], "Si": [2.73, 2.74, 2.83], "N": [2.85]}, "next_atom_beyond_those_A": 3.15, "Voronoi_volume_A3": 16.4, "from_the_nearest_Si_site_A": 0.32, "Bader_charge_e": -0.96}, "emptiest_Si_site_before_it_was_emptied": {"height_A": -1.33, "neighbours_A": {"Si": [2.55, 2.58, 2.6, 2.69, 3.12, 3.16], "Mo": [2.55, 2.59, 2.6, 2.63], "Ti": [2.87, 3.17], "N": [2.89]}, "next_atom_beyond_those_A": 3.34, "Voronoi_volume_A3": 14.0}, "nearest_atom_to_that_site_now_A": 2.41, "S_to_that_A": 2.49, "over_the_lowest_form_eV": {"r²SCAN": 0.6}}, {"form": "C", "S": {"height_A": -1.3, "neighbours_A": {"Mo": [2.44, 2.45, 2.47, 2.52], "Si": [2.61, 2.68, 2.73, 2.93], "Ti": [2.79], "N": [2.89]}, "next_atom_beyond_those_A": 3.16, "Voronoi_volume_A3": 13.8, "from_the_nearest_Si_site_A": 0.21, "Bader_charge_e": -0.93}, "emptiest_Si_site_before_it_was_emptied": {"height_A": -1.19, "neighbours_A": {"Si": [2.56, 2.57, 2.58, 2.67], "Mo": [2.64, 2.64, 2.66, 2.68], "N": [2.71], "Ti": [2.9]}, "next_atom_beyond_those_A": 3.2, "Voronoi_volume_A3": 14.2}, "nearest_atom_to_that_site_now_A": 2.23, "S_to_that_A": 5.17, "over_the_lowest_form_eV": {"r²SCAN": 0.99}}, {"form": "D", "S": {"height_A": -1.18, "neighbours_A": {"Mo": [2.39, 2.51, 2.67], "Si": [2.7, 2.81, 2.92, 2.96], "Ti": [2.72, 2.97], "N": [2.77]}, "next_atom_beyond_those_A": 3.18, "Voronoi_volume_A3": 16.4, "from_the_nearest_Si_site_A": 0.4, "Bader_charge_e": -0.94}, "emptiest_Si_site_before_it_was_emptied": {"height_A": -1.21, "neighbours_A": {"Si": [2.57, 2.58, 2.62, 2.69, 3.17, 3.29], "Mo": [2.57, 2.64, 2.67, 2.68], "Ti": [2.67, 3.19], "N": [2.97, 3.26]}, "next_atom_beyond_those_A": 3.67, "Voronoi_volume_A3": 14.2}, "nearest_atom_to_that_site_now_A": 2.32, "S_to_that_A": 2.32, "over_the_lowest_form_eV": {"r²SCAN": 1.29}}, {"form": "E", "S": {"height_A": -1.22, "neighbours_A": {"Mo": [2.42, 2.55, 2.58, 3.01], "Ti": [2.7, 3.04], "Si": [2.71, 2.71, 2.88, 2.99], "N": [2.83]}, "next_atom_beyond_those_A": 3.17, "Voronoi_volume_A3": 15.5, "from_the_nearest_Si_site_A": 0.3, "Bader_charge_e": -0.93}, "emptiest_Si_site_before_it_was_emptied": {"height_A": -1.21, "neighbours_A": {"Si": [2.57, 2.58, 2.62, 2.69, 3.17, 3.29], "Mo": [2.57, 2.64, 2.67, 2.68], "Ti": [2.67, 3.19], "N": [2.97, 3.26]}, "next_atom_beyond_those_A": 3.67, "Voronoi_volume_A3": 14.2}, "nearest_atom_to_that_site_now_A": 1.49, "S_to_that_A": 2.45, "host_atoms_well_off_their_sites": 1, "over_the_lowest_form_eV": {"r²SCAN": 1.6}}], "main_hops": [{"hop": 1, "between_forms": ["D", "B"], "atoms_that_move_A": [["S", 2.1]], "S_at_the_top": {"height_A": -1.18, "neighbours_A": {"Mo": [2.39, 2.51, 2.67], "Si": [2.7, 2.81, 2.92, 2.96], "Ti": [2.72, 2.97], "N": [2.77]}, "next_atom_beyond_those_A": 3.18, "Voronoi_volume_A3": 16.4, "Bader_charge_e": -0.94}, "top": "Its higher end, as no barrier was found between the two.", "top_over_its_two_ends_eV": {"r²SCAN": [0.0, 0.69]}, "top_over_the_lowest_form_eV": {"r²SCAN": 1.29}}, {"hop": 2, "between_forms": ["E", "C"], "atoms_that_move_A": [["Si", 2.39], ["Si", 1.57]], "Si_at_the_top": {"height_A": -1.16, "neighbours_A": {"Si": [2.6, 2.65, 2.65, 3.02], "Mo": [2.63, 2.69, 2.7, 2.81], "N": [2.63], "Ti": [2.97, 3.12]}, "next_atom_beyond_those_A": 3.36, "Voronoi_volume_A3": 16.1, "Bader_charge_e": -0.13}, "top_over_its_two_ends_eV": {"r²SCAN": [0.14, 0.76]}, "top_over_the_lowest_form_eV": {"r²SCAN": 1.75}}], "lowest_route_along_[-111]": {"hops_in_a_repeat": 29, "repeat_A": {"[-111]": 2.29, "the normal to [-111]": 11.76}, "highest_hop": 2, "migration_barrier_eV": {"r²SCAN": 1.75, "PBEsol": 1.33, "RPBE": 1.46}}, "lowest_route_along_the_normal_to_[-111]": {"hops_in_a_repeat": 29, "repeat_A": {"[-111]": 2.29, "the normal to [-111]": 11.76}, "highest_hop": 2, "migration_barrier_eV": {"r²SCAN": 1.75, "PBEsol": 1.33, "RPBE": 1.46}}}], "result": {"in the perfect crystal": {"migration_barrier_eV": {"r²SCAN": 1.15, "PBEsol": 1.12, "RPBE": 1.05}}, "along [-111]": {"migration_barrier_eV": {"r²SCAN": 1.75, "PBEsol": 1.33, "RPBE": 1.46}}, "along the normal to [-111]": {"migration_barrier_eV": {"r²SCAN": 1.75, "PBEsol": 1.33, "RPBE": 1.46}}, "segregation_energy_eV_negative_if_bound": {"r²SCAN": -2.27, "PBEsol": -1.9, "RPBE": -2.0}, "easiest_top_over_the_lowest_state_in_the_perfect_crystal_eV": {"r²SCAN": -0.53, "PBEsol": -0.57, "RPBE": -0.54}, "easiest_direction_less_the_perfect_crystal_eV": {"r²SCAN": 0.6, "PBEsol": 0.21, "RPBE": 0.42}, "agreement": "The methods agree on the sign. In r²SCAN, PBEsol and RPBE the migration barrier is higher along the interface. They span 0.39 eV, or 65% of the largest.", "with_the_segregation_energy_counted": {"about": "That difference plus the segregation energy is the change in the activation energy of the flux that this defect carries, while it's dilute and in equilibrium with the perfect crystal. A strongly bound one soon fills its sites, and then gains less. Another defect may carry more.", "easiest_direction_less_the_perfect_crystal_eV": {"r²SCAN": -1.68, "PBEsol": -1.69, "RPBE": -1.59}, "agreement": "The methods agree on the sign. In r²SCAN, PBEsol and RPBE that flux has a lower activation energy along the interface. They span 0.10 eV, or 6% of the largest."}, "log10_rates": {"about": "The common logarithm of (kT/h) exp(−E/kT), per second, with that migration barrier as E. The prefactor is assumed, and entropies and correlation are left out, so it may be off by a few powers of ten. It's for a defect that is already there.", "at_100_C": {"easiest direction": {"r²SCAN": -10.7, "PBEsol": -5.1, "RPBE": -6.8, "spread": 5.6}, "perfect crystal": {"r²SCAN": -2.6, "PBEsol": -2.2, "RPBE": -1.3, "spread": 1.3}}, "at_400_C": {"easiest direction": {"r²SCAN": 0.0, "PBEsol": 3.2, "RPBE": 2.2, "spread": 3.2}, "perfect crystal": {"r²SCAN": 4.5, "PBEsol": 4.8, "RPBE": 5.3, "spread": 0.8}}}}, "structures": {"of": "S in place of Si, with one Si vacancy, at the interface, relaxed in r²SCAN", "cell_A": [[9.0347, 0.0, 0.0], [-2.2909, 11.755, 0.0], [0.0, 0.0, 22.8702]], "interface_at_z_A": 11.44, "symbols": "Mo Mo Mo Mo Mo Mo Ti N Ti N Ti N Ti N Ti N Ti N Ti N Ti N Ti N Ti N Ti N Ti N Si Si Si Si Si Si Si Si Si Si Si Si Mo Mo Mo Mo Mo Mo Mo Mo Mo Mo Mo Mo Mo Mo Mo Mo Mo Mo Mo Mo Mo Mo Mo Mo Mo Mo Mo Mo Mo Mo Ti N Ti N Ti N Ti N Ti N Ti N Ti N Ti N Ti N Ti N Ti N Ti N Ti N Ti N Ti N Ti N Ti N Ti N Ti N Ti N Ti N Ti N Ti N Ti N Ti N Ti N Ti N Ti N Ti N Ti N Ti N Ti N Ti N Ti N Ti N Ti N Si Si Si Si Si Si Si Si Si Si Si Si Si Si Si Si Si Si Si Si Si Si Si Si Si Si Si Si Si Si Si Si Si Si Si Si Si Si Si Si Si Si Si Si Si Si Si Si Si Si Si Si Si Si Si Si Si Si S", "lowest_form_A": [[-1.86, 11.31, 21.63], [2.78, 11.27, 21.72], [2.75, 3.39, 21.63], [0.45, 7.35, 21.88], [7.16, 3.44, 21.72], [4.96, 7.35, 21.97], [1.74, 4.43, 19.09], [0.23, 2.97, 19.02], [1.59, 1.47, 19.49], [-2.27, 11.72, 19.24], [-0.84, 10.27, 19.09], [6.53, 8.81, 19.05], [-1.04, 7.37, 19.09], [6.38, 5.88, 19.01], [7.87, 4.49, 19.14], [6.28, 2.97, 19.23], [7.77, 1.58, 19.3], [3.65, 11.73, 19.23], [5.1, 10.34, 19.16], [3.55, 8.82, 19.01], [4.96, 7.35, 19.36], [3.4, 5.89, 19.05], [4.83, 4.37, 19.16], [3.17, 2.99, 19.24], [4.45, 1.37, 19.3], [0.66, 11.74, 19.02], [2.06, 10.21, 19.14], [0.54, 8.8, 19.04], [1.94, 7.34, 19.09], [0.35, 5.9, 19.04], [2.81, 0.73, 21.7], [0.38, 2.22, 21.7], [7.23, 0.85, 21.84], [4.99, 2.1, 21.84], [4.94, 4.86, 21.77], [2.68, 6.05, 21.71], [2.72, 8.62, 21.72], [0.43, 9.92, 21.66], [0.46, 4.78, 21.66], [7.21, 6.08, 21.72], [7.25, 8.65, 21.71], [4.99, 9.84, 21.77], [-0.66, 9.32, 1.13], [3.85, 9.32, 1.16], [3.86, 1.44, 1.1], [1.6, 5.34, 1.13], [8.41, 1.47, 1.1], [6.12, 5.35, 1.16], [0.49, 7.32, 3.4], [5.01, 7.32, 3.4], [2.73, 11.25, 3.38], [2.76, 3.39, 3.38], [-1.78, 11.25, 3.37], [7.29, 3.39, 3.38], [1.65, 5.34, 5.67], [6.17, 5.34, 5.65], [3.89, 9.27, 5.64], [3.92, 1.43, 5.65], [-0.62, 9.26, 5.65], [8.44, 1.42, 5.63], [2.8, 3.35, 7.94], [7.33, 3.37, 7.86], [5.06, 7.3, 7.89], [2.76, 11.22, 7.87], [0.55, 7.3, 7.94], [-1.73, 11.21, 7.89], [3.97, 1.34, 10.3], [8.46, 1.3, 10.11], [6.18, 5.36, 10.02], [3.93, 9.26, 10.05], [1.81, 5.22, 10.33], [-0.58, 9.32, 10.19], [6.48, 8.86, 12.62], [4.92, 7.35, 12.88], [6.37, 5.94, 12.69], [4.76, 4.38, 12.85], [6.12, 3.02, 12.14], [4.52, 1.48, 12.54], [3.61, 11.73, 12.52], [2.07, 10.28, 12.82], [3.47, 8.79, 12.75], [1.95, 7.39, 12.84], [3.38, 5.9, 12.78], [1.73, 4.53, 12.62], [3.09, 2.98, 12.6], [1.53, 1.52, 12.81], [0.63, 11.71, 12.6], [-0.93, 10.24, 12.66], [0.5, 8.81, 12.82], [-1.13, 7.36, 12.87], [0.3, 5.93, 12.79], [7.79, 4.46, 12.87], [0.15, 3.04, 12.36], [7.54, 1.54, 12.71], [0.01, 0.03, 12.65], [5.12, 10.35, 12.82], [4.95, 7.38, 14.86], [3.35, 5.87, 14.85], [4.79, 4.39, 14.86], [3.15, 2.95, 14.82], [4.58, 1.5, 14.84], [2.96, 0.03, 14.8], [2.13, 10.36, 14.87], [0.5, 8.84, 14.85], [1.93, 7.37, 14.9], [0.33, 5.89, 14.85], [1.74, 4.4, 14.85], [0.15, 2.95, 14.84], [1.54, 1.49, 14.78], [8.99, 0.04, 14.83], [-0.94, 10.31, 14.87], [6.52, 8.85, 14.85], [-1.12, 7.35, 14.9], [6.35, 5.87, 14.86], [7.75, 4.38, 14.84], [6.16, 2.94, 14.91], [7.55, 1.48, 14.76], [5.98, 0.04, 14.83], [5.11, 10.34, 14.84], [3.52, 8.85, 14.85], [3.4, 5.9, 17.0], [1.77, 4.41, 16.98], [3.16, 2.92, 17.01], [1.58, 1.48, 17.0], [2.99, 0.05, 16.99], [-0.91, 10.3, 17.0], [0.52, 8.84, 16.95], [-1.08, 7.37, 17.01], [0.35, 5.87, 16.96], [7.79, 4.4, 17.03], [0.15, 2.9, 17.02], [7.6, 1.48, 17.07], [9.01, 0.04, 17.0], [5.12, 10.32, 17.04], [6.5, 8.81, 17.03], [4.95, 7.36, 17.02], [6.35, 5.9, 17.01], [4.78, 4.39, 17.05], [6.2, 2.92, 17.08], [4.58, 1.48, 17.04], [6.0, 0.03, 17.07], [2.11, 10.31, 17.02], [3.55, 8.83, 17.0], [1.94, 7.35, 17.01], [1.61, 10.59, 1.08], [1.6, 0.15, 1.07], [6.14, 10.61, 1.08], [6.13, 0.13, 1.13], [6.14, 2.79, 1.13], [3.84, 4.06, 1.08], [3.84, 6.68, 1.18], [1.59, 7.98, 1.12], [1.63, 2.77, 1.07], [-0.67, 4.08, 1.08], [-0.65, 6.68, 1.13], [6.14, 7.98, 1.17], [2.76, 8.63, 3.39], [0.48, 9.93, 3.37], [7.28, 8.63, 3.4], [5.0, 9.93, 3.38], [7.3, 0.8, 3.38], [5.01, 2.09, 3.39], [5.02, 4.71, 3.39], [2.73, 6.0, 3.4], [2.78, 0.79, 3.39], [0.5, 2.1, 3.38], [0.51, 4.71, 3.39], [7.26, 6.0, 3.4], [3.91, 6.65, 5.67], [1.63, 7.95, 5.66], [-0.6, 6.66, 5.67], [6.15, 7.95, 5.66], [6.17, 10.58, 5.63], [6.17, 0.12, 5.64], [6.18, 2.74, 5.66], [3.9, 4.03, 5.66], [1.64, 10.57, 5.63], [1.65, 0.12, 5.63], [1.67, 2.74, 5.65], [-0.61, 4.04, 5.68], [5.07, 4.67, 7.9], [2.79, 5.96, 7.97], [0.56, 4.68, 8.02], [7.33, 5.99, 7.92], [7.33, 8.6, 7.96], [5.04, 9.88, 7.87], [7.33, 0.78, 7.88], [5.07, 2.06, 8.0], [2.79, 8.59, 7.93], [0.51, 9.9, 7.93], [2.83, 0.76, 7.9], [0.53, 2.06, 7.92], [4.09, 3.93, 10.11], [1.71, 2.63, 10.14], [-0.52, 6.6, 10.21], [6.22, 7.85, 10.19], [6.16, 10.54, 10.06], [6.23, 0.07, 9.97], [3.94, 6.62, 10.16], [1.67, 7.91, 10.27], [1.73, 10.5, 10.14], [1.67, 0.16, 10.1], [-1.43, 3.52, 10.34]], "top_of_the_easiest_route_A": [[-1.86, 11.31, 21.63], [2.78, 11.27, 21.72], [2.75, 3.39, 21.63], [0.45, 7.35, 21.88], [7.16, 3.44, 21.72], [4.96, 7.35, 21.97], [1.74, 4.43, 19.09], [0.23, 2.97, 19.02], [1.59, 1.47, 19.49], [-2.27, 11.72, 19.24], [-0.84, 10.27, 19.09], [6.53, 8.81, 19.05], [-1.04, 7.37, 19.09], [6.38, 5.88, 19.01], [7.87, 4.49, 19.14], [6.28, 2.97, 19.23], [7.77, 1.58, 19.3], [3.65, 11.73, 19.23], [5.1, 10.34, 19.16], [3.55, 8.82, 19.01], [4.96, 7.35, 19.36], [3.4, 5.89, 19.05], [4.83, 4.37, 19.16], [3.17, 2.99, 19.24], [4.45, 1.37, 19.3], [0.66, 11.74, 19.02], [2.06, 10.21, 19.14], [0.54, 8.8, 19.04], [1.94, 7.34, 19.09], [0.35, 5.9, 19.04], [2.81, 0.73, 21.7], [0.38, 2.22, 21.7], [7.23, 0.85, 21.84], [4.99, 2.1, 21.84], [4.94, 4.86, 21.77], [2.68, 6.05, 21.71], [2.72, 8.62, 21.72], [0.43, 9.92, 21.66], [0.46, 4.78, 21.66], [7.21, 6.08, 21.72], [7.25, 8.65, 21.71], [4.99, 9.84, 21.77], [-0.69, 9.34, 1.14], [3.82, 9.34, 1.17], [3.83, 1.46, 1.1], [1.57, 5.36, 1.13], [8.37, 1.49, 1.1], [6.09, 5.36, 1.16], [0.43, 7.35, 3.41], [4.95, 7.35, 3.42], [2.67, 11.28, 3.38], [2.7, 3.42, 3.38], [-1.84, 11.28, 3.38], [7.22, 3.42, 3.38], [1.56, 5.38, 5.68], [6.08, 5.38, 5.65], [3.8, 9.32, 5.66], [3.81, 1.49, 5.64], [-0.72, 9.32, 5.67], [8.35, 1.47, 5.64], [2.69, 3.41, 8.0], [7.21, 3.4, 7.88], [4.91, 7.34, 7.89], [2.65, 11.31, 7.86], [0.4, 7.35, 7.95], [-1.84, 11.31, 7.92], [3.88, 1.45, 10.2], [8.27, 1.47, 10.25], [6.0, 5.25, 10.09], [3.76, 9.41, 10.05], [1.49, 5.27, 10.22], [-0.64, 9.43, 10.26], [6.56, 8.85, 12.74], [5.02, 7.37, 12.85], [6.44, 5.94, 12.71], [4.81, 4.39, 12.82], [6.35, 3.05, 12.59], [4.56, 1.46, 12.58], [3.61, 11.66, 12.64], [2.11, 10.27, 12.81], [3.56, 8.74, 12.66], [2.0, 7.37, 12.86], [3.42, 5.88, 12.73], [1.82, 4.51, 12.66], [3.18, 2.95, 12.68], [1.61, 1.47, 12.83], [0.64, 11.7, 12.49], [-0.86, 10.2, 12.68], [0.6, 8.81, 12.83], [-1.06, 7.34, 12.85], [0.36, 5.91, 12.82], [7.87, 4.45, 12.82], [0.29, 3.01, 12.52], [7.7, 1.5, 12.6], [0.08, 0.0, 12.62], [5.17, 10.32, 12.82], [4.98, 7.35, 14.86], [3.4, 5.87, 14.84], [4.84, 4.4, 14.85], [3.2, 2.94, 14.81], [4.62, 1.48, 14.8], [3.01, 0.01, 14.82], [2.17, 10.33, 14.86], [0.55, 8.83, 14.86], [2.0, 7.37, 14.9], [0.38, 5.88, 14.86], [1.8, 4.41, 14.88], [0.21, 2.94, 14.82], [1.61, 1.48, 14.8], [9.05, 0.01, 14.83], [-0.87, 10.31, 14.88], [6.58, 8.84, 14.84], [-1.06, 7.34, 14.9], [6.4, 5.87, 14.85], [7.79, 4.38, 14.86], [6.22, 2.92, 14.83], [7.63, 1.47, 14.8], [6.03, 0.02, 14.83], [5.13, 10.31, 14.85], [3.57, 8.84, 14.85], [3.42, 5.89, 17.0], [1.8, 4.41, 17.0], [3.2, 2.92, 16.98], [1.6, 1.48, 17.0], [3.02, 0.05, 17.01], [-0.88, 10.3, 17.0], [0.54, 8.83, 16.96], [-1.06, 7.36, 17.02], [0.37, 5.87, 16.96], [7.81, 4.4, 17.02], [0.18, 2.9, 17.01], [7.63, 1.47, 17.04], [9.04, 0.03, 17.01], [5.15, 10.32, 17.04], [6.52, 8.81, 17.0], [4.97, 7.35, 17.01], [6.38, 5.89, 17.01], [4.8, 4.39, 17.04], [6.22, 2.92, 17.04], [4.61, 1.48, 17.05], [6.02, 0.03, 17.02], [2.13, 10.3, 17.02], [3.57, 8.81, 17.02], [1.97, 7.34, 17.01], [1.58, 10.6, 1.08], [1.57, 0.16, 1.07], [6.1, 10.63, 1.08], [6.1, 0.14, 1.13], [6.11, 2.8, 1.13], [3.81, 4.08, 1.08], [3.81, 6.7, 1.18], [1.56, 8.0, 1.13], [1.6, 2.79, 1.07], [-0.7, 4.1, 1.08], [-0.68, 6.7, 1.13], [6.1, 8.0, 1.18], [2.7, 8.66, 3.41], [0.41, 9.96, 3.39], [7.22, 8.67, 3.41], [4.93, 9.95, 3.39], [7.24, 0.83, 3.38], [4.94, 2.12, 3.38], [4.96, 4.75, 3.39], [2.67, 6.04, 3.41], [2.71, 0.82, 3.38], [0.44, 2.13, 3.38], [0.45, 4.75, 3.38], [7.2, 6.04, 3.4], [3.82, 6.71, 5.7], [1.53, 8.0, 5.68], [-0.7, 6.71, 5.69], [6.06, 8.0, 5.7], [6.07, 10.62, 5.65], [6.08, 0.16, 5.63], [6.09, 2.79, 5.63], [3.8, 4.08, 5.65], [1.55, 10.62, 5.64], [1.56, 0.16, 5.64], [1.57, 2.78, 5.63], [-0.71, 4.09, 5.64], [4.94, 4.78, 7.85], [2.64, 6.07, 8.03], [0.42, 4.76, 7.94], [7.16, 6.07, 8.0], [7.19, 8.66, 8.09], [4.93, 9.92, 7.91], [7.24, 0.83, 7.88], [4.93, 2.11, 7.87], [2.67, 8.65, 7.95], [0.39, 9.95, 7.94], [2.71, 0.81, 7.92], [0.41, 2.13, 7.91], [6.1, 2.74, 10.01], [1.5, 2.64, 10.16], [-0.78, 4.16, 10.14], [-0.86, 6.81, 10.27], [4.51, 7.18, 10.51], [6.07, 10.52, 10.11], [6.11, 0.12, 10.0], [1.57, 7.88, 10.25], [1.58, 10.58, 10.09], [1.51, 0.22, 10.16], [3.72, 4.08, 10.15]]}, "run_times": ["search for forms and paths on the learned potential PET-MAD (203 atoms): 3,812 s on 16 vCPUs (AMD EPYC).", "r²SCAN relaxations of forms, paths and saddles in the DFT code, 17 runs (203 atoms): 23 to 228 s each on one H100.", "force constants on the learned potential PET-MAD, from which DFT's optimiser starts, 12 runs (203 atoms): 54 to 353 s each on 8 vCPUs (AMD EPYC, Intel Xeon).", "search for forms and paths on the learned potential PET-MAD, 17 runs (80 to 203 atoms): 4 to 1,213 s each on 8 vCPUs (AMD EPYC, Intel Xeon).", "r²SCAN single point, with a search for lower electronic states, in the DFT code, 8 runs (203 to 432 atoms): 53 to 69 s each on one H100.", "PBEsol stresses of the perfect crystal, for its lattice, in the DFT code (3 atoms): 20 s on 16 vCPUs (AMD EPYC).", "PBEsol single point, with a search for lower electronic states, in the DFT code, 5 runs (203 to 432 atoms): 21 to 35 s each on one H100.", "RPBE stresses of the perfect crystal, for its lattice, in the DFT code (3 atoms): 19 s on 16 vCPUs (AMD EPYC).", "RPBE single point, with a search for lower electronic states, in the DFT code, 4 runs (203 to 432 atoms): 21 to 32 s each on one H100.", "r²SCAN single point, with a search for lower electronic states, in the DFT code (204 atoms): 56 s on one H200.", "RPBE single point, with a search for lower electronic states, in the DFT code (204 atoms): 26 s on one H200.", "r²SCAN relaxations of forms, paths and saddles in the DFT code, 6 runs (80 atoms): 64 to 1,929 s each on 8 vCPUs (AMD EPYC, Intel Xeon).", "r²SCAN single point, with a search for lower electronic states, in the DFT code, 8 runs (80 to 81 atoms): 231 to 1,384 s each on 8 vCPUs (AMD EPYC, Intel Xeon).", "PBEsol single point, with a search for lower electronic states, in the DFT code, 6 runs (80 to 81 atoms): 78 to 331 s each on 8 vCPUs (AMD EPYC, Intel Xeon).", "RPBE single point, with a search for lower electronic states, in the DFT code, 6 runs (80 to 81 atoms): 89 to 334 s each on 8 vCPUs (AMD EPYC, Intel Xeon).", "r²SCAN relaxation (80 atoms): 58 s on 8 vCPUs (AMD EPYC).", "rev-vdW-DF2 stresses of the perfect crystal, for its lattice, in the DFT code (3 atoms): 36 s on 16 vCPUs (Intel Xeon).", "rev-vdW-DF2 single point, with a search for lower electronic states, in the DFT code, 2 runs (80 to 81 atoms): 112 to 144 s each on 8 vCPUs (AMD EPYC, Intel Xeon).", "r²SCAN relaxation (431 atoms): 15 s on one H100.", "rev-vdW-DF2 single point, with a search for lower electronic states, in the DFT code, 2 runs (431 to 432 atoms): 26 to 34 s each on one H100."]}